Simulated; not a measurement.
{"formula": "NbFe2Pt9", "space_group": "P4/mmm", "property": "magnetic ground state among collinear orders", "method": {"name": "r²SCAN", "program": "dft", "known_error": "On metals of V to Ni other than oxides and halides in our tests, it told rightly whether a magnet has a net moment or is an antiferromagnet in 82 of 96, made strong magnets' net moments 14% too large on average, and gave moments to 13 of 22 that have no magnetic order. Its competing phases and elements may have used any of our builds. Put on one zero, their energies agreed within 0.13 meV per atom in nine of ten, but about one magnetic run in fifty ended in another state."}, "notes": ["The moments are spins alone, and a site's is that within a sphere whose radius is about 0.4 of its atom's shortest bond.", "The values with spin–orbit coupling rest on a further run, with no atom moved and the spins started along c. All the others leave it out.", "Plain r²SCAN's moments in the antiferromagnetic metals that we tested were about right where the measured ones are large, but 1 to 2 μB too high where those are about 2 μB or less. Plain r²SCAN also gives moments, small or large, to many metals that have no magnetic order."], "caution": "Some of these results are doubtful; see the notes after them.", "values": {"magnetic_order": "antiferromagnetic", "kind_of_order_is_decided_in_this_method": true, "net_moment_μB_per_formula_unit": 0.0, "site_moments_μB": {"Nb": [0.03, -0.03], "Fe": [3.61, -3.61]}, "with_spin_orbit": {"sizes_of_spin_moments_μB": {"Fe": 3.6}}, "without_it_on_the_same_k_points": {"sizes_of_spin_moments_μB": {"Fe": 3.61}}, "list_of_orders": [{"order": "the ground state's order (spins opposed in all of the Fe–Fe pairs at 3.75 Å, half at 3.93 Å and none at 7.97 Å)", "energy_meV_per_magnetic_atom": -59}, {"order": "spins opposed in all of the Fe–Fe pairs at 3.75 Å, half at 3.93 Å and all at 7.97 Å", "energy_meV_per_magnetic_atom": -54}, {"order": "spins opposed in none of the Fe–Fe pairs at 3.75 Å, half at 3.93 Å and none at 7.97 Å", "energy_meV_per_magnetic_atom": -53}, {"order": "spins opposed in none of the Fe–Fe pairs at 3.75 Å, half at 3.93 Å and all at 7.97 Å", "energy_meV_per_magnetic_atom": -52}, {"order": "parallel spins", "energy_meV_per_magnetic_atom": 0}]}, "structure": {"cell": {"a": 3.919, "c": 11.727}, "sites": [["Nb", "1a", 0, 0, 0], ["Fe", "2g", 0, 0, 0.3411], ["Pt", "1c", 0.5, 0.5, 0], ["Pt", "2e", 0, 0.5, 0.5], ["Pt", "2h", 0.5, 0.5, 0.3341], ["Pt", "4i", 0, 0.5, 0.1674]], "relaxed_in": "r²SCAN", "starting_structure": "a guess, made by putting other elements into a known structure and scaling its cell"}, "ground_state": {"method": "r²SCAN", "program": "dft", "energy_above_hull_meV_per_atom": 0}, "notes_on_the_results": {"notes": ["By their coarse meshes of k-points, the list's energies can be several meV off.", "Spins are opposed in all of the Fe–Fe pairs at 3.73 Å and in half at 3.92 Å. The spins form (101) layers 1.2 to 2.5 Å apart, two up and two down.", "This is the lowest state found from 14 collinear starts. The list's distances and energies, per Fe, are from rougher runs with fewer k-points, on the structure relaxed from parallel spins. With the two compared states relaxed and with the full k-points, this state lies 71 meV per Fe below parallel spins. The list leaves out further states, from −41 up."]}}